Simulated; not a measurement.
{"material": "Ruddlesden–Popper Sr₅Ti₄O₁₃, stress-free", "wanted": "its energy against competing phases", "series": ["Ruddlesden–Popper Srₙ₊₁TiₙO₃ₙ₊₁, stress-free: n changes", "Ruddlesden–Popper A₅Ti₄O₁₃, stress-free: A changes", "Ruddlesden–Popper Sr₅M₄O₁₃, stress-free: M changes"], "method": "Plane-wave PAW DFT in VASP 6.6.1 (a patched build, r10), at 0 K and without spin, in a neutral periodic cell, Sr₁₀Ti₈O₂₆. It has a cutoff of 600 eV, mostly the GW potentials, a correction for Pulay stress, and 16 k-points, moved a quarter of a step off Γ. The learned potential PET-MAD searched for distortions from 34 shaken starts, and PBEsol relaxed its lowest 2 minima and went on from the lowest. Each functional relaxed the atoms and the lattice itself, and went on downhill wherever a vibration at Γ was unstable, alone or with a strain, whose stiffness was taken from the learned potential. So only distortions with this cell's period were tried. Each other phase has its own search and relaxations, in a cell and on a k-mesh of its own. HSE06's energies are for the r²SCAN+rVV10 structures, as PBEsol's on a fine k-mesh plus the hybrid's change from it on a coarse one.", "definitions": "A formula unit is that of the undoped host, Sr₅Ti₄O₁₃, with its share of any added or missing atoms. Energies have no zero-point or thermal part, and no surfaces. A cell's framework is the bonds of the cations on Ti's sites, up to 1.3 times each one's mean length. The cell counts as its phase while it keeps most of the ideal framework's bonds, gains few others, and keeps roughly its shape, so it may be tilted, distorted, or rebuilt around a dopant. Coordinations are Hoppe's effective ones. Other compounds of these elements, which weren't tried, may lie lower.", "known_errors": ["These energies have no check against measurements for such oxides.", "In four cases, finer k-meshes moved these energies by up to 1.5 meV per formula unit (6% of that difference), and HSE06's by up to 4 meV (1% of that one).", "The learned potential slightly favours polar forms. Of the first 135 cells that were searched again from another seed, two ended lower, by 1 and 4 meV per formula unit. "], "a_formula_unit_could_split_into": {"perovskite SrTiO₃": 4.0, "rock-salt SrO": 1.0}, "its energy over the compounds into which it could split, in meV per formula unit": {"r²SCAN+rVV10": -243.8, "PBEsol": -249.3, "LDA": -237.6, "HSE06": -255.7, "methods_agree_on_the_sign": "yes"}, "each_phase_in_r²SCAN+rVV10": {"Ruddlesden–Popper": {"space_group": "Ccce", "a_b_c_A": [3.893, 3.893, 35.887], "volume_per_formula_unit_A3": 271.91, "mean_bond_A_and_coordination": {"Sr": [2.712, 10.6], "Ti": [1.951, 6.0]}, "framework's_bonds": {"ideal": 48, "lost": 0, "new": 0}, "largest_shift_from_an_ideal_site_A": 0.1, "HSE06_gap_eV": 3.38}, "perovskite SrTiO₃": {"space_group": "Cc", "a_b_c_A": [3.899, 3.899, 3.894], "volume_per_formula_unit_A3": 59.2, "mean_bond_A_and_coordination": {"Sr": [2.743, 11.7], "Ti": [1.949, 5.9]}, "framework's_bonds": {"ideal": 24, "lost": 0, "new": 0}, "largest_shift_from_an_ideal_site_A": 0.13, "HSE06_gap_eV": 3.49}, "rock-salt SrO": {"space_group": "Fm-3m", "a_b_c_A": [5.142, 5.142, 5.142], "volume_per_formula_unit_A3": 33.99, "mean_bond_A_and_coordination": {"Sr": [2.571, 6.0]}, "framework's_bonds": {"ideal": 48, "lost": 0, "new": 0}, "largest_shift_from_an_ideal_site_A": 0.0, "HSE06_gap_eV": 4.81}}, "run_times": ["a search with the learned potential PET-MAD, 3 runs (16 to 44 atoms): 47 to 276 s each on 16 vCPUs (AMD EPYC).", "PBEsol permittivity and Born charges by perturbation theory in Quantum ESPRESSO (44 atoms): 7,333 s on 32 vCPUs (AMD EPYC).", "PBEsol forces on displaced atoms in Quantum ESPRESSO, 3 runs (44 atoms): 1,633 to 1,734 s each on 32 vCPUs (AMD EPYC)."]}